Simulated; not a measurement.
{"series": "Core-level shifts of the host's atoms around a guest on a site of Si next to S on a site of O in α-quartz SiO₂", "what_changes": "the guest and the charge, and with them at times the shape or the kind of site", "about": "These values are gathered from the members' own records, and the series may have further members that aren't given here. A pair of members is compared in the methods that have both. The methods disagree on it if two put it in opposite orders, each by more than any stated margin, and it's otherwise too close to tell if one is within that margin. Signs are counted likewise. A percentage is null where the mean size is within the margin. Agreement between methods doesn't show that they're right.", "quantities": [{"quantity": "the O 1s shift of any O that is bonded to H, or else of the defect's own O, or else of the one whose bonds it changes most, or if our count of bonds finds none, of the one within 5.5 Å that has the largest initial-state shift, against its own site in the perfect crystal (or, if it's on none, the mean of the sites), in eV", "methods_and_checks": ["Each is a ΔSCF shift in VASP, with a whole core hole, on r²SCAN's structure in a cell of 144 sites, and is positive for a higher binding energy. A small v is a vacancy. This method missed its lab check: r²SCAN's shifts of hosts' atoms were a mean 56% off those measured for the same bonds at surfaces, at interfaces and in films, mostly too large at charged defects and too small at neutral ones, and its shifts of guests were 89% off. That of Si–H in silicon had the wrong sign, and no metal's line was checked."], "members": [{"member": "Al_Si–S_O(+1)", "note": "The O is on or near a site of its own, 1.2 Å from the nearest part of the defect, and has 1 Si at 1.73 Å, 1 S at 1.79 Å and 1 Al at 1.87 Å.", "r²SCAN": 2.31, "HSE06": 2.37, "PBEsol": 2.24}, {"member": "Al_Si–S_O(+3)", "note": "The O is on or near a site of its own, 1.5 Å from the nearest part of the defect, and has 1 Si at 1.77 Å, 1 S at 1.78 Å and 1 Al at 1.85 Å.", "r²SCAN": 4.2, "HSE06": 4.26, "PBEsol": 4.11}, {"member": "Al_Si–S_O(-1)", "note": "The O is on or near a site of its own, 1.7 Å from the nearest part of the defect, and has 1 Si at 1.58 Å and 1 Al at 1.73 Å.", "r²SCAN": -2.29, "HSE06": -2.3, "PBEsol": -2.22}, {"member": "As_Si–S_O(+1)", "note": "The O is on or near a site of its own, 1.7 Å from the nearest part of the defect, and has 1 Si at 1.68 Å and 1 As at 1.69 Å.", "r²SCAN": 1.7, "HSE06": 1.75, "PBEsol": 1.61}, {"member": "Ga_Si–S_O(+1)", "note": "The O is on or near a site of its own, 1.6 Å from the nearest part of the defect, and has 1 S at 1.65 Å and 1 Si at 1.70 Å.", "r²SCAN": 1.63, "HSE06": 1.67, "PBEsol": 1.56}, {"member": "Ga_Si–S_O(-1)", "note": "The O is on or near a site of its own, 1.8 Å from the nearest part of the defect, and has 1 Si at 1.58 Å and 1 Ga at 1.82 Å.", "r²SCAN": -2.45, "HSE06": -2.45, "PBEsol": -2.36}, {"member": "Ge_Si–S_O(0)", "note": "The O is on or near a site of its own, 1.7 Å from the nearest part of the defect, and has 1 Si at 1.62 Å and 1 Ge at 1.74 Å.", "r²SCAN": -0.29, "HSE06": -0.26, "PBEsol": -0.27}, {"member": "Hf_Si–S_O(0)", "note": "The O is on or near a site of its own, 1.9 Å from the nearest part of the defect, and has 1 Si at 1.60 Å and 1 Hf at 1.92 Å.", "r²SCAN": -0.99, "HSE06": -0.97, "PBEsol": -0.94}, {"member": "Mg_Si–S_O(+2)", "note": "The O is on or near a site of its own, 1.5 Å from the nearest part of the defect, and has 1 S at 1.60 Å and 1 Si at 1.72 Å.", "r²SCAN": 2.75, "HSE06": 2.8, "PBEsol": 2.68}, {"member": "Mg_Si–S_O(-2)", "note": "The O is on or near a site of its own, 1.9 Å from the nearest part of the defect, and has 1 Si at 1.56 Å and 1 Mg at 1.89 Å.", "r²SCAN": -4.22, "HSE06": -4.25, "PBEsol": -4.1}, {"member": "Mg_Si–S_O(0)", "note": "The O is on or near a site of its own, 1.3 Å from the nearest part of the defect, and has 1 Si at 1.68 Å, 1 S at 1.74 Å and 1 Mg at 2.06 Å. Another O's initial-state shift in r²SCAN is the other way, -2.21 eV against this one's +1.52.", "r²SCAN": 0.73, "HSE06": 0.77, "PBEsol": 0.7}, {"member": "P_Si–S_O(+1)", "note": "The O is on or near a site of its own, 1.5 Å from the nearest part of the defect, and has 1 P at 1.53 Å and 1 Si at 1.69 Å.", "r²SCAN": 2.27, "HSE06": 2.29, "PBEsol": 2.19}], "agreement": {"margin": 0.1, "all methods": {"on_each_member's_sign": {"agree": 12, "disagree": 0}, "on_each_pair's_order": {"agree": 64, "disagree": 0, "too_close_to_tell": 2}}, "HSE06 against r²SCAN": {"on_each_member's_sign": {"agree": 12, "disagree": 0}, "on_each_pair's_order": {"agree": 64, "disagree": 0, "too_close_to_tell": 2}, "mean_difference": 0.0275, "mean_absolute_difference_as_percent_of_the_mean_size": 1.6, "mean_absolute_difference_in_changes_between_members_as_percent_of_their_mean_size": 1.1}, "PBEsol against r²SCAN": {"on_each_member's_sign": {"agree": 12, "disagree": 0}, "on_each_pair's_order": {"agree": 64, "disagree": 0, "too_close_to_tell": 2}, "mean_difference": -0.0125, "mean_absolute_difference_as_percent_of_the_mean_size": 3.3, "mean_absolute_difference_in_changes_between_members_as_percent_of_their_mean_size": 3.0}}}, {"quantity": "the Si 2p shift of the defect's own Si, or else of the one whose bonds it changes most, or if our count of bonds finds none, of the one within 5.5 Å that has the largest initial-state shift, against its own site in the perfect crystal (or, if it's on none, the mean of the sites), in eV", "methods_and_checks": ["Each is a ΔSCF shift in VASP, with a whole core hole, on r²SCAN's structure in a cell of 144 sites, and is positive for a higher binding energy. A small v is a vacancy. This method missed its lab check: r²SCAN's shifts of hosts' atoms were a mean 56% off those measured for the same bonds at surfaces, at interfaces and in films, mostly too large at charged defects and too small at neutral ones, and its shifts of guests were 89% off. That of Si–H in silicon had the wrong sign, and no metal's line was checked. In our tests on a few gas molecules, the frozen core of this PAW file for Si made Si 2p shifts about 10% larger than all-electron ΔSCF's in PySCF with bonds to F or Cl, and about 20% with bonds to O."], "members": [{"member": "As_Si–S_O(-1)", "note": "The Si is on or near a site of its own, 2.1 Å from the nearest part of the defect, and has 3 O at 1.61 to 1.63 Å and 1 S at 2.08 Å.", "r²SCAN": -1.43, "HSE06": -1.41, "PBEsol": -1.4}, {"member": "B_Si–S_O(-1)", "note": "The Si is on or near a site of its own, 2.0 Å from the nearest part of the defect, and has 3 O at 1.63 to 1.64 Å and 1 S at 2.04 Å.", "r²SCAN": -1.68, "HSE06": -1.66, "PBEsol": -1.63}, {"member": "C_Si–S_O(0)", "note": "The Si is on or near a site of its own, 2.1 Å from the nearest part of the defect, and has 3 O at 1.61 to 1.62 Å and 1 S at 2.09 Å.", "r²SCAN": -0.38, "HSE06": -0.35, "PBEsol": -0.37}, {"member": "P_Si–S_O(-1)", "note": "The Si is on or near a site of its own, 1.9 Å from the nearest part of the defect, and has 3 O at 1.63 to 1.64 Å and 1 S at 2.01 Å.", "r²SCAN": -2.15, "HSE06": -2.15, "PBEsol": -2.07}], "agreement": {"margin": 0.1, "all methods": {"on_each_member's_sign": {"agree": 4, "disagree": 0}, "on_each_pair's_order": {"agree": 6, "disagree": 0}}, "HSE06 against r²SCAN": {"on_each_member's_sign": {"agree": 4, "disagree": 0}, "on_each_pair's_order": {"agree": 6, "disagree": 0}, "mean_difference": 0.0175, "mean_absolute_difference_as_percent_of_the_mean_size": 1.2, "mean_absolute_difference_in_changes_between_members_as_percent_of_their_mean_size": 1.6}, "PBEsol against r²SCAN": {"on_each_member's_sign": {"agree": 4, "disagree": 0}, "on_each_pair's_order": {"agree": 6, "disagree": 0}, "mean_difference": 0.0425, "mean_absolute_difference_as_percent_of_the_mean_size": 3.0, "mean_absolute_difference_in_changes_between_members_as_percent_of_their_mean_size": 4.1}}}]}